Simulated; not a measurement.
{"series": "Selective deposition: ZnEt₂ [diethylzinc] on a layer of each inhibitor on amorphous HfO₂ with 6.7 OH per nm²", "what_changes": "the inhibitor", "about": "These values are gathered from the members' own records, and the series may have further members that aren't given here. A pair of members is compared in the methods that have both. The methods disagree on it if two put it in opposite orders, each by more than any stated margin, and it's otherwise too close to tell if one is within that margin. Signs are counted likewise. A percentage is null where the mean size is within the margin. Agreement between methods doesn't show that they're right.", "quantities": [{"quantity": "the whole precursor's adsorption energy on the full layer, in eV", "methods_and_checks": ["Plane-wave PAW DFT on slabs in the DFT code. Learned potentials proposed the structures, r²SCAN+rVV10 converged them, and any other method is a single point on those. Energies have no zero-point terms. Each member has the fastest of its searched reactions, by transition-state theory at 250 °C and 10 Pa, so the sort can change along the series. A product can fall back until its by-product leaves, or until a further step uses it up, which is assumed to take a second. An H atom that splits off an arriving molecule on a metal is assumed not to return. The layer is one packing in a small periodic cell, on an ideal slab, and a missing molecule repeats in every cell. A real layer has a range of gaps, and boundaries and dirt, and can spread aside to make room. A co-reactant can also change it, as by hydrolysing a silane's remaining ligands. So these numbers don't say whether a real film grows. No barrier in a layer has been checked against a measurement. Forty cases on layers were searched again, from another seed and with twice the effort. In r²SCAN+rVV10, 76 bound states moved by 0.06 eV on average (5% of the binding), and three were lower by 0.2 to 0.9 eV. 126 reactions' tops moved by 0.15 eV (13% of their mean distance from the gas's level): 12 were lower by 0.2 to 1.3 eV, and 14 higher by 0.2 to 1.0. So the fastest rate at 250 °C moved over a hundredfold on 17 of 75 faces. Both searches share their potentials and their rules for sites, and can miss the same path. These are calculated steps on ideal slabs, and no forecast of whether or where a film grows, even where the methods agree. A rule that we built on such steps called 22 of 50 published cases of selective deposition rightly (44%), where always saying “no selectivity” gets 25."], "members": [{"member": "BuSH [butanethiol]", "r²SCAN+rVV10": -0.67, "rev-vdW-DF2": -0.44, "optB88-vdW": -0.69, "HSE06-D3(BJ)": -0.68, "ωB97M-V": -0.78}, {"member": "SiMe₃(NMe₂) [(dimethylamino)trimethylsilane]", "r²SCAN+rVV10": -0.65, "rev-vdW-DF2": -0.46, "optB88-vdW": -0.71, "HSE06-D3(BJ)": -0.66, "ωB97M-V": -0.68}, {"member": "aniline", "r²SCAN+rVV10": -0.62, "rev-vdW-DF2": -0.46, "optB88-vdW": -0.68, "HSE06-D3(BJ)": -0.62, "ωB97M-V": -0.68}], "agreement": {"margin": 0.1, "all methods": {"on_each_member's_sign": {"agree": 3, "disagree": 0}, "on_each_pair's_order": {"agree": 0, "disagree": 0, "too_close_to_tell": 3}}, "rev-vdW-DF2 against r²SCAN+rVV10": {"on_each_member's_sign": {"agree": 3, "disagree": 0}, "on_each_pair's_order": {"agree": 0, "disagree": 0, "too_close_to_tell": 3}, "mean_difference": 0.193, "mean_absolute_difference_as_percent_of_the_mean_size": 29.9, "mean_absolute_difference_in_changes_between_members_as_percent_of_their_mean_size": null}, "optB88-vdW against r²SCAN+rVV10": {"on_each_member's_sign": {"agree": 3, "disagree": 0}, "on_each_pair's_order": {"agree": 0, "disagree": 0, "too_close_to_tell": 3}, "mean_difference": -0.0467, "mean_absolute_difference_as_percent_of_the_mean_size": 7.2, "mean_absolute_difference_in_changes_between_members_as_percent_of_their_mean_size": null}, "HSE06-D3(BJ) against r²SCAN+rVV10": {"on_each_member's_sign": {"agree": 3, "disagree": 0}, "on_each_pair's_order": {"agree": 0, "disagree": 0, "too_close_to_tell": 3}, "mean_difference": -0.00667, "mean_absolute_difference_as_percent_of_the_mean_size": 1.0, "mean_absolute_difference_in_changes_between_members_as_percent_of_their_mean_size": null}, "ωB97M-V against r²SCAN+rVV10": {"on_each_member's_sign": {"agree": 3, "disagree": 0}, "on_each_pair's_order": {"agree": 0, "disagree": 0, "too_close_to_tell": 3}, "mean_difference": -0.0667, "mean_absolute_difference_as_percent_of_the_mean_size": 10.3, "mean_absolute_difference_in_changes_between_members_as_percent_of_their_mean_size": null}}}, {"quantity": "the energy of the fastest reaction's top on the full layer, from the reactants, in eV", "methods_and_checks": ["Plane-wave PAW DFT on slabs in the DFT code. Learned potentials proposed the structures, r²SCAN+rVV10 converged them, and any other method is a single point on those. Energies have no zero-point terms. Each member has the fastest of its searched reactions, by transition-state theory at 250 °C and 10 Pa, so the sort can change along the series. A product can fall back until its by-product leaves, or until a further step uses it up, which is assumed to take a second. An H atom that splits off an arriving molecule on a metal is assumed not to return. The layer is one packing in a small periodic cell, on an ideal slab, and a missing molecule repeats in every cell. A real layer has a range of gaps, and boundaries and dirt, and can spread aside to make room. A co-reactant can also change it, as by hydrolysing a silane's remaining ligands. So these numbers don't say whether a real film grows. No barrier in a layer has been checked against a measurement. Forty cases on layers were searched again, from another seed and with twice the effort. In r²SCAN+rVV10, 76 bound states moved by 0.06 eV on average (5% of the binding), and three were lower by 0.2 to 0.9 eV. 126 reactions' tops moved by 0.15 eV (13% of their mean distance from the gas's level): 12 were lower by 0.2 to 1.3 eV, and 14 higher by 0.2 to 1.0. So the fastest rate at 250 °C moved over a hundredfold on 17 of 75 faces. Both searches share their potentials and their rules for sites, and can miss the same path. These are calculated steps on ideal slabs, and no forecast of whether or where a film grows, even where the methods agree. A rule that we built on such steps called 22 of 50 published cases of selective deposition rightly (44%), where always saying “no selectivity” gets 25."], "members": [{"member": "BuSH [butanethiol]", "note": "O–H* + ZnEt₂ → O–ZnEt* + C₂H₆. Somewhere on its path other bonds changed too, or an inhibitor was pushed up.", "r²SCAN+rVV10": -0.28, "rev-vdW-DF2": -0.06, "optB88-vdW": -0.22, "HSE06-D3(BJ)": -0.21, "ωB97M-V": -0.17}, {"member": "SiMe₃(NMe₂) [(dimethylamino)trimethylsilane]", "note": "O–H* + ZnEt₂ → O–ZnEt* + C₂H₆.", "r²SCAN+rVV10": -0.1, "rev-vdW-DF2": 0.26, "optB88-vdW": -0.03, "HSE06-D3(BJ)": -0.09, "ωB97M-V": -0.03}, {"member": "aniline", "note": "O–H* + ZnEt₂ → O–ZnEt* + C₂H₆. Somewhere on its path other bonds changed too, or an inhibitor was pushed up.", "r²SCAN+rVV10": 0.67, "rev-vdW-DF2": 0.92, "optB88-vdW": 0.69, "HSE06-D3(BJ)": 0.83, "ωB97M-V": 0.78}], "agreement": {"margin": 0.1, "all methods": {"on_each_member's_sign": {"agree": 1, "disagree": 0, "too_close_to_tell": 2}, "on_each_pair's_order": {"agree": 3, "disagree": 0}}, "rev-vdW-DF2 against r²SCAN+rVV10": {"on_each_member's_sign": {"agree": 1, "disagree": 0, "too_close_to_tell": 2}, "on_each_pair's_order": {"agree": 3, "disagree": 0}, "mean_difference": 0.277, "mean_absolute_difference_as_percent_of_the_mean_size": 79.0, "mean_absolute_difference_in_changes_between_members_as_percent_of_their_mean_size": 14.7}, "optB88-vdW against r²SCAN+rVV10": {"on_each_member's_sign": {"agree": 2, "disagree": 0, "too_close_to_tell": 1}, "on_each_pair's_order": {"agree": 3, "disagree": 0}, "mean_difference": 0.05, "mean_absolute_difference_as_percent_of_the_mean_size": 14.3, "mean_absolute_difference_in_changes_between_members_as_percent_of_their_mean_size": 5.3}, "HSE06-D3(BJ) against r²SCAN+rVV10": {"on_each_member's_sign": {"agree": 2, "disagree": 0, "too_close_to_tell": 1}, "on_each_pair's_order": {"agree": 3, "disagree": 0}, "mean_difference": 0.08, "mean_absolute_difference_as_percent_of_the_mean_size": 22.9, "mean_absolute_difference_in_changes_between_members_as_percent_of_their_mean_size": 15.8}, "ωB97M-V against r²SCAN+rVV10": {"on_each_member's_sign": {"agree": 2, "disagree": 0, "too_close_to_tell": 1}, "on_each_pair's_order": {"agree": 3, "disagree": 0}, "mean_difference": 0.0967, "mean_absolute_difference_as_percent_of_the_mean_size": 27.6, "mean_absolute_difference_in_changes_between_members_as_percent_of_their_mean_size": 4.2}}}, {"quantity": "the whole precursor's adsorption energy on the layer with one molecule missing, in eV", "methods_and_checks": ["Plane-wave PAW DFT on slabs in the DFT code. Learned potentials proposed the structures, r²SCAN+rVV10 converged them, and any other method is a single point on those. Energies have no zero-point terms. Each member has the fastest of its searched reactions, by transition-state theory at 250 °C and 10 Pa, so the sort can change along the series. A product can fall back until its by-product leaves, or until a further step uses it up, which is assumed to take a second. An H atom that splits off an arriving molecule on a metal is assumed not to return. The layer is one packing in a small periodic cell, on an ideal slab, and a missing molecule repeats in every cell. A real layer has a range of gaps, and boundaries and dirt, and can spread aside to make room. A co-reactant can also change it, as by hydrolysing a silane's remaining ligands. So these numbers don't say whether a real film grows. No barrier in a layer has been checked against a measurement. Forty cases on layers were searched again, from another seed and with twice the effort. In r²SCAN+rVV10, 76 bound states moved by 0.06 eV on average (5% of the binding), and three were lower by 0.2 to 0.9 eV. 126 reactions' tops moved by 0.15 eV (13% of their mean distance from the gas's level): 12 were lower by 0.2 to 1.3 eV, and 14 higher by 0.2 to 1.0. So the fastest rate at 250 °C moved over a hundredfold on 17 of 75 faces. Both searches share their potentials and their rules for sites, and can miss the same path. These are calculated steps on ideal slabs, and no forecast of whether or where a film grows, even where the methods agree. A rule that we built on such steps called 22 of 50 published cases of selective deposition rightly (44%), where always saying “no selectivity” gets 25."], "members": [{"member": "BuSH [butanethiol]", "r²SCAN+rVV10": -0.77, "rev-vdW-DF2": -0.55, "optB88-vdW": -0.79, "HSE06-D3(BJ)": -0.78, "ωB97M-V": -0.81}, {"member": "SiMe₃(NMe₂) [(dimethylamino)trimethylsilane]", "r²SCAN+rVV10": -0.98, "rev-vdW-DF2": -0.72, "optB88-vdW": -0.98, "HSE06-D3(BJ)": -1.13, "ωB97M-V": -1.04}, {"member": "aniline", "r²SCAN+rVV10": -0.8, "rev-vdW-DF2": -0.56, "optB88-vdW": -0.82, "HSE06-D3(BJ)": -0.8, "ωB97M-V": -0.89}], "agreement": {"margin": 0.1, "all methods": {"on_each_member's_sign": {"agree": 3, "disagree": 0}, "on_each_pair's_order": {"agree": 2, "disagree": 0, "too_close_to_tell": 1}}, "rev-vdW-DF2 against r²SCAN+rVV10": {"on_each_member's_sign": {"agree": 3, "disagree": 0}, "on_each_pair's_order": {"agree": 2, "disagree": 0, "too_close_to_tell": 1}, "mean_difference": 0.24, "mean_absolute_difference_as_percent_of_the_mean_size": 28.2, "mean_absolute_difference_in_changes_between_members_as_percent_of_their_mean_size": 19.0}, "optB88-vdW against r²SCAN+rVV10": {"on_each_member's_sign": {"agree": 3, "disagree": 0}, "on_each_pair's_order": {"agree": 2, "disagree": 0, "too_close_to_tell": 1}, "mean_difference": -0.0133, "mean_absolute_difference_as_percent_of_the_mean_size": 1.6, "mean_absolute_difference_in_changes_between_members_as_percent_of_their_mean_size": 9.5}, "HSE06-D3(BJ) against r²SCAN+rVV10": {"on_each_member's_sign": {"agree": 3, "disagree": 0}, "on_each_pair's_order": {"agree": 2, "disagree": 0, "too_close_to_tell": 1}, "mean_difference": -0.0533, "mean_absolute_difference_as_percent_of_the_mean_size": 6.3, "mean_absolute_difference_in_changes_between_members_as_percent_of_their_mean_size": 71.4}, "ωB97M-V against r²SCAN+rVV10": {"on_each_member's_sign": {"agree": 3, "disagree": 0}, "on_each_pair's_order": {"agree": 2, "disagree": 0, "too_close_to_tell": 1}, "mean_difference": -0.0633, "mean_absolute_difference_as_percent_of_the_mean_size": 7.5, "mean_absolute_difference_in_changes_between_members_as_percent_of_their_mean_size": 23.8}}}, {"quantity": "the energy of the fastest reaction's top on the layer with one molecule missing, from the reactants, in eV", "methods_and_checks": ["Plane-wave PAW DFT on slabs in the DFT code. Learned potentials proposed the structures, r²SCAN+rVV10 converged them, and any other method is a single point on those. Energies have no zero-point terms. Each member has the fastest of its searched reactions, by transition-state theory at 250 °C and 10 Pa, so the sort can change along the series. A product can fall back until its by-product leaves, or until a further step uses it up, which is assumed to take a second. An H atom that splits off an arriving molecule on a metal is assumed not to return. The layer is one packing in a small periodic cell, on an ideal slab, and a missing molecule repeats in every cell. A real layer has a range of gaps, and boundaries and dirt, and can spread aside to make room. A co-reactant can also change it, as by hydrolysing a silane's remaining ligands. So these numbers don't say whether a real film grows. No barrier in a layer has been checked against a measurement. Forty cases on layers were searched again, from another seed and with twice the effort. In r²SCAN+rVV10, 76 bound states moved by 0.06 eV on average (5% of the binding), and three were lower by 0.2 to 0.9 eV. 126 reactions' tops moved by 0.15 eV (13% of their mean distance from the gas's level): 12 were lower by 0.2 to 1.3 eV, and 14 higher by 0.2 to 1.0. So the fastest rate at 250 °C moved over a hundredfold on 17 of 75 faces. Both searches share their potentials and their rules for sites, and can miss the same path. These are calculated steps on ideal slabs, and no forecast of whether or where a film grows, even where the methods agree. A rule that we built on such steps called 22 of 50 published cases of selective deposition rightly (44%), where always saying “no selectivity” gets 25."], "members": [{"member": "BuSH [butanethiol]", "note": "O–H* + ZnEt₂ → O–ZnEt* + C₂H₆.", "r²SCAN+rVV10": -0.2, "rev-vdW-DF2": 0.01, "optB88-vdW": -0.18, "HSE06-D3(BJ)": -0.18, "ωB97M-V": -0.07}, {"member": "SiMe₃(NMe₂) [(dimethylamino)trimethylsilane]", "note": "O–H* + ZnEt₂ → O–ZnEt* + C₂H₆.", "r²SCAN+rVV10": -0.71, "rev-vdW-DF2": -0.41, "optB88-vdW": -0.66, "HSE06-D3(BJ)": -0.77, "ωB97M-V": -0.56}, {"member": "aniline", "note": "O–H* + ZnEt₂ → O–ZnEt* + C₂H₆.", "r²SCAN+rVV10": -0.24, "rev-vdW-DF2": 0.13, "optB88-vdW": -0.13, "HSE06-D3(BJ)": -0.16, "ωB97M-V": -0.19}], "agreement": {"margin": 0.1, "all methods": {"on_each_member's_sign": {"agree": 1, "disagree": 1, "too_close_to_tell": 1}, "on_each_pair's_order": {"agree": 2, "disagree": 1}}, "rev-vdW-DF2 against r²SCAN+rVV10": {"on_each_member's_sign": {"agree": 1, "disagree": 1, "too_close_to_tell": 1}, "on_each_pair's_order": {"agree": 2, "disagree": 0, "too_close_to_tell": 1}, "mean_difference": 0.293, "mean_absolute_difference_as_percent_of_the_mean_size": 76.5, "mean_absolute_difference_in_changes_between_members_as_percent_of_their_mean_size": 31.4}, "optB88-vdW against r²SCAN+rVV10": {"on_each_member's_sign": {"agree": 3, "disagree": 0}, "on_each_pair's_order": {"agree": 2, "disagree": 0, "too_close_to_tell": 1}, "mean_difference": 0.06, "mean_absolute_difference_as_percent_of_the_mean_size": 15.7, "mean_absolute_difference_in_changes_between_members_as_percent_of_their_mean_size": 17.6}, "HSE06-D3(BJ) against r²SCAN+rVV10": {"on_each_member's_sign": {"agree": 3, "disagree": 0}, "on_each_pair's_order": {"agree": 2, "disagree": 0, "too_close_to_tell": 1}, "mean_difference": 0.0133, "mean_absolute_difference_as_percent_of_the_mean_size": 13.9, "mean_absolute_difference_in_changes_between_members_as_percent_of_their_mean_size": 27.5}, "ωB97M-V against r²SCAN+rVV10": {"on_each_member's_sign": {"agree": 2, "disagree": 0, "too_close_to_tell": 1}, "on_each_pair's_order": {"agree": 2, "disagree": 0, "too_close_to_tell": 1}, "mean_difference": 0.11, "mean_absolute_difference_as_percent_of_the_mean_size": 28.7, "mean_absolute_difference_in_changes_between_members_as_percent_of_their_mean_size": 19.6}}}]}